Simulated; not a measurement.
{"material": "P6₃/mmc BN(0001) on P-3m1 CaMg₂As₂(0001)", "family": "junctions of semiconductors and insulators", "design": {"substrate": "CaMg2As2", "film": "BN", "fit": 1}, "method": "One abrupt interface between two stoichiometric slabs in vacuum, at 0 K, with the film strained to the substrate. Indices are on the axes of each space group's standard setting. Each crystal was relaxed beforehand in r²SCAN+rVV10 in VASP. The learned potential PET-MAD ranked its faces and endings, and with D3 chose the arrangement, and but for magnetic metals and some other magnets set the film's thinning and inner displacements and each slab's far face, which DFT holds as they are. r²SCAN+rVV10 in our DFT code (PAW, 480 eV, dipole correction) relaxed up to 6 Å on each side of the interface, and the same atoms of each slab alone, for up to three pairs of endings. The values are those of the pair with the highest work of separation less the cost of its two cuts, which is the potential's less what the bare slabs gain in DFT. Band edges are those of the unstrained bulk crystals in HSE06, plus any spin–orbit shift from r²SCAN in VASP, lined up by the atoms' potentials in each slab's middle, and followed to the interface along any field there.", "check_against_measurements": {"summary": "The valence offsets were compared with published measurements on 103 pairs, whatever face was measured, and the conduction offsets on 40, many of them derived from measured gaps. They were 0.91 and 0.93 eV off (root mean square). Half of the valence offsets were within 0.38 eV, but 19 missed by over 1 eV, and the worst by 3.9 eV. Sorted afterwards, those with a face that is said to be made neutral by a partly filled plane, or with a warning of a field, did no better than predicting no change, and those with a gap of over 6 eV were about 1.2 eV off. The work and the dipole are unchecked. About a fifth of the library was added after this comparison: most of its magnets, ordered alloys and semimetals, every crystal of over 24 atoms, and those with Pr, Nd or a noble gas.", "properties": {"valence offset": {"bar": "missed, with a mean error in a change of 0.92 eV, against a bar of 0.35 and 1.76 for predicting no change", "least_change_taken_as_resolved": "0.95 eV"}, "conduction offset": {"bar": "missed, with a mean error in a change of 0.70 eV, against a bar of 0.35 and 1.42 for predicting no change", "least_change_taken_as_resolved": "0.95 eV"}}}, "warnings": ["Nothing tests how far the two crystals would react in time, or whether this interface could be grown. Other faces, endings or oxygen contents can give very different values."], "substrate": {"formula": "CaMg2As2", "space_group": "P-3m1", "lattice_lengths_A": [4.335, 4.335, 7.099], "face": "(0001)", "cells_in_the_ending": 1, "outer_planes_before_relaxing": "Mg, As at 0.8 Å, Ca at 2.6 Å", "on_the_relaxed_bare_face": "each element's outermost atom lies at a depth of 0.0 Å for Mg, 0.6 Å for As and 2.5 Å for Ca", "hse06_gap_eV": 1.84, "r2scan_rvv10_gap_without_spin_orbit_coupling_eV": 1.64, "spin_orbit_coupling_included": true, "bare_ionisation_energy_eV": 3.96, "bare_electron_affinity_eV": 2.12}, "film": {"formula": "BN", "space_group": "P6_3/mmc", "lattice_lengths_A": [2.502, 2.502, 6.471], "face": "(0001)", "cells_in_the_ending": 1, "outer_planes_before_relaxing": "BN, BN at 3.2 Å", "on_the_relaxed_bare_face": "each element's outermost atom lies at a depth of 0.0 Å for B and 0.0 Å for N", "note": "The lattice lengths are the unstrained crystal's, and the bare levels the strained film's.", "hse06_gap_eV": 5.52, "r2scan_rvv10_gap_without_spin_orbit_coupling_eV": 4.72, "spin_orbit_coupling_included": false, "bare_ionisation_energy_eV": 6.62, "bare_electron_affinity_eV": 1.1}, "fit": "3 cells of BN(0001) on 1 of CaMg₂As₂(0001), with [01-10] along [11-20], in 16.3 Å² and 51 atoms; the film is strained by +0.0% and +0.0% in the plane and +0.4% along its normal", "values": {"valence_offset_eV": -3.55, "conduction_offset_eV": 0.12, "work_of_separation_J_per_m2": 0.36, "shortest_distance_across_A": 2.88, "interface_dipole_eV": -0.89, "alignment": "between types I and II, as the two conduction edges are nearly level"}, "standard_errors": {}, "definitions": {"valence_offset_eV": "The film's valence edge less the substrate's.", "conduction_offset_eV": "The film's conduction edge less the substrate's.", "work_of_separation_J_per_m2": "The energy to part the interface into two relaxed slabs, with the film still strained.", "shortest_distance_across_A": "The shortest distance between an atom of the substrate and one of the film.", "interface_dipole_eV": "How far joining raises the film's levels against the substrate's, from where a common vacuum level puts them."}, "search": ["the learned potential PET-MAD, with D3's dispersion, relaxed 32 placings, and has a work of separation of 0.29 J/m² for this one", "CaMg₂As₂ ends, before relaxing and in one cell of its face, in Mg, As at 0.8 Å, Ca at 2.6 Å", "BN ends, before relaxing and in one cell of its face, in BN, BN at 3.2 Å"], "other_endings": [], "bonding": "shortest distance across 2.88 Å (N–Mg, the film's atom first); contacts within 1.17 times their covalent radii and 0.7 Å of both atoms' shortest: none", "structure": {"cell_A": [[4.335, 0.0, 0.0], [-2.168, 3.755, 0.0], [0.0, 0.0, 51.84]], "symbols": "Mg As Ca As Mg Mg As Ca As Mg Mg As Ca As Mg B N B N B N B N B N B N B N B N B N B N B N B N B N B N B N B N B N B N", "substrate_atoms": 15, "positions_from_the_learned_potential_A": [[2.16, 1.26, 6.58], [-0.0, 2.51, 7.2], [0.0, 0.0, 9.03], [2.17, 1.25, 10.78], [0.0, 2.5, 11.6], [2.17, 1.25, 13.5], [0.0, 2.5, 14.32], [0.0, 0.0, 16.1], [2.17, 1.25, 17.88], [0.0, 2.5, 18.7], [2.17, 1.25, 20.6], [-0.0, 2.5, 21.4], [2.17, 3.75, 23.17], [2.17, 1.25, 24.97], [0.0, 2.5, 25.64], [2.2, 1.28, 45.26], [1.48, 2.53, 45.26], [1.47, 2.52, 41.93], [2.19, 1.27, 41.93], [2.19, 1.28, 38.56], [1.47, 2.53, 38.56], [1.47, 2.53, 35.31], [2.19, 1.28, 35.31], [2.19, 1.28, 31.95], [1.47, 2.53, 31.94], [1.45, 2.49, 28.55], [2.17, 1.24, 28.63], [0.03, 2.53, 45.26], [1.48, 0.02, 45.26], [1.47, 0.02, 41.93], [0.03, 2.52, 41.93], [0.03, 2.53, 38.56], [1.47, 0.03, 38.56], [1.47, 0.03, 35.31], [0.03, 2.53, 35.31], [0.02, 2.53, 31.95], [1.47, 0.02, 31.94], [-0.72, 3.75, 28.55], [-0.0, 2.49, 28.42], [0.03, 0.02, 45.26], [-0.69, 1.28, 45.26], [-0.7, 1.27, 41.93], [0.03, 0.02, 41.93], [0.03, 0.03, 38.56], [-0.7, 1.28, 38.56], [-0.7, 1.28, 35.31], [0.03, 0.03, 35.31], [0.02, 0.02, 31.95], [-0.7, 1.28, 31.94], [3.61, 1.23, 28.55], [2.17, 3.74, 28.57]], "relaxed_positions_A": [[2.16, 1.26, 6.58], [-0.0, 2.51, 7.2], [0.0, 0.0, 9.03], [2.17, 1.25, 10.78], [0.0, 2.5, 11.6], [2.17, 1.25, 13.5], [0.0, 2.5, 14.32], [0.0, 0.0, 16.1], [2.17, 1.25, 17.88], [0.0, 2.5, 18.7], [2.17, 1.25, 20.6], [-0.0, 2.5, 21.42], [2.17, 3.75, 23.18], [2.17, 1.25, 25.02], [-0.0, 2.5, 25.66], [2.19, 1.27, 45.15], [1.47, 2.52, 45.15], [1.46, 2.51, 41.82], [2.19, 1.26, 41.82], [2.19, 1.27, 38.45], [1.46, 2.52, 38.45], [1.46, 2.52, 35.2], [2.19, 1.27, 35.2], [2.18, 1.27, 31.92], [1.46, 2.52, 31.92], [1.45, 2.5, 28.62], [2.17, 1.25, 28.7], [0.03, 2.52, 45.15], [1.47, 0.01, 45.15], [1.46, 0.01, 41.82], [0.02, 2.51, 41.82], [0.02, 2.52, 38.45], [1.46, 0.02, 38.45], [1.46, 0.02, 35.2], [0.02, 2.52, 35.2], [0.02, 2.52, 31.92], [1.46, 0.02, 31.92], [-0.73, 3.76, 28.62], [-0.0, 2.5, 28.54], [0.03, 0.01, 45.15], [-0.7, 1.27, 45.15], [-0.7, 1.26, 41.82], [0.02, 0.01, 41.82], [0.02, 0.02, 38.45], [-0.7, 1.27, 38.45], [-0.7, 1.27, 35.2], [0.02, 0.02, 35.2], [0.02, 0.02, 31.92], [-0.71, 1.27, 31.92], [3.61, 1.24, 28.62], [2.17, 3.75, 28.63]], "largest_force_eV_per_A": 0.026}, "run_times": ["structure search with the learned potential PET-MAD and D3 (51 atoms): 112 s on 16 vCPUs (AMD EPYC).", "r²SCAN+rVV10 potentials and edges of a bulk crystal in our DFT code, 2 runs (4 to 5 atoms): 3 to 8 s each on 16 vCPUs (AMD EPYC).", "HSE06 band edges of a bulk crystal in our DFT code, 2 runs (4 to 5 atoms): 4 to 8 s each on 16 vCPUs (AMD EPYC).", "r²SCAN+rVV10 relaxation of a slab in our DFT code, 3 runs (15 to 51 atoms): 15 to 86 s each on 16 vCPUs (AMD EPYC).", "r²SCAN+rVV10 single point of a slab in our DFT code, 3 runs (15 to 51 atoms): 13 to 46 s each on 16 vCPUs (AMD EPYC)."]}